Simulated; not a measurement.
{"formula": "La6TiGe2S14", "space_group": "P3", "property": "a calculation that gave no result", "of": {"calculation": "the electrons' response", "settings": {"functional": "hse06"}}, "method": {"name": "the electrons' response in HSE06, for the crystal as relaxed in r²SCAN", "program": "dft"}, "notes": ["The remaining notes are on the crystal's structure and ground state.", "r²SCAN can choose the wrong magnetic order, or give one to a crystal that really has none."], "caution": "The crystal's structure or ground state is in some doubt; see the notes after the results.", "structure": {"cell": {"a": 10.375, "c": 5.858}, "sites": [["La", "3d", 0.1257, 0.3569, 0], ["La", "3d", 0.3558, 0.2299, 0.5042], ["Ti", "1a", 0, 0, 0.2345], ["Ge", "1b", "1/3", "2/3", 0.5814], ["Ge", "1c", "2/3", "1/3", 0.0895], ["S", "1b", "1/3", "2/3", 0.2095], ["S", "1c", "2/3", "1/3", 0.7173], ["S", "3d", 0.0865, 0.2417, 0.4707], ["S", "3d", 0.1083, 0.5877, 0.7297], ["S", "3d", 0.2417, 0.158, 0.001], ["S", "3d", 0.522, 0.1081, 0.2365]], "relaxed_in": "r²SCAN", "starting_structure": "a guess, made by putting other elements into another crystal's structure, and relaxing or resizing it with learned potentials"}, "ground_state": {"method": "r²SCAN", "program": "dft", "energy_above_hull_meV_per_atom": 0, "magnetic_order": "antiferromagnetic"}, "notes_on_the_results": {"notes": ["It was stopped before it finished.", "The remaining notes are on the crystal's structure and ground state.", "Without a U, the gap in r²SCAN of a compound with moments on an open d shell can be several times too narrow."]}, "run_times": {"this_calculation": ["HSE06 single point (46 atoms, 9 k-points, spin-polarised): 2.8 min on 16 vCPUs (Intel Xeon).", "HSE06 DFPT permittivity and Born charges with their ground state, unfinished (46 atoms, 9 k-points, spin-polarised): 10 h on 32 vCPUs (Intel Xeon).", "Together these used 321 vCPU-hours."]}}